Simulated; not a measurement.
{"formula": "RuMo2S4", "space_group": "P-1", "property": "effective masses", "method": {"name": "r²SCAN without spin–orbit coupling or phonons, as the bare bands' conductivity masses, averaged over each edge's carriers at 300 K", "program": "The DFT code and BoltzTraP2 26.3.1", "known_error": "We have no test on the edges of a gap that may lie between d levels, whose masses depend strongly on the functional."}, "notes": ["A carrier's mass is the harmonic mean over directions.", "The distance to the next band is the least at one k-point, among the states within 0.1 eV of the edge."], "structure": {"cell": {"a": 6.477, "b": 6.471, "c": 6.571, "alpha": 94.48, "beta": 91.82, "gamma": 93.96}, "sites": [["Ru", "2i", 0.0918, 0.4474, 0.2662], ["Mo", "2i", 0.0442, 0.2298, 0.9043], ["Mo", "2i", 0.2697, 0.5887, 0.9448], ["S", "2i", 0.1222, 0.8674, 0.7773], ["S", "2i", 0.2101, 0.3819, 0.6205], ["S", "2i", 0.2814, 0.7726, 0.279], ["S", "2i", 0.3661, 0.276, 0.1142]], "relaxed_in": "r²SCAN", "starting_structure": "a guess, made by putting other elements into another crystal's structure, and relaxing or resizing it with learned potentials"}, "values": {"electron_mass_mₑ": 0.62, "electron_masses_by_direction_mₑ": {"at 7° from c": 0.29, "at 9° from a": 0.95, "at 9° from the normal to the ac plane": 3.3}, "electron_density_of_states_mass_mₑ": 0.89, "effective_density_of_conduction_states_at_300_K_per_cm3": 2.1e+19, "conduction_bottom_at": "Γ", "distance_to_the_next_conduction_band_eV": 0.49, "hole_mass_mₑ": 0.96, "hole_masses_by_direction_mₑ": {"at 11° from [01−1]": 0.55, "at 11° from [1−1−1]": 0.99, "at 21° from [111]": 3.3}, "hole_density_of_states_mass_mₑ": 1.3, "effective_density_of_valence_states_at_300_K_per_cm3": 3.5e+19, "valence_top_at": "Γ", "distance_to_the_next_valence_band_eV": 0.14}, "ground_state": {"method": "r²SCAN", "program": "dft", "energy_above_hull_meV_per_atom": 5, "magnetic_order": "none"}, "notes_on_the_results": {"notes": ["The remaining notes are on the crystal's structure and ground state.", "At its size, the gap in r²SCAN is typically 20 to 40% too narrow, by our tests, and can be under half the real one."]}, "run_times": {"this_property": ["r²SCAN single point with band energies, 5 runs (14 atoms, 90 k-points): from 13 s (bands at 101 k-points) to 20 s (bands at 320 k-points) on 16 vCPUs (AMD EPYC), summing to 81 s.", "BoltzTraP2, band interpolation and Boltzmann transport (14 atoms, 4 bands, 625 irreducible k-points): 10 s on 4 vCPUs (AMD EPYC).", "Together these used 22 vCPU-minutes."]}}